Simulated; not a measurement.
{"formula": "Ce3PuO8", "space_group": "R-3m", "property": "a calculation that gave no result", "of": {"calculation": "an absorption spectrum", "settings": {"gap": "HSE06", "wavelength": 589, "thickness": 500}}, "method": {"name": "an absorption spectrum, for the crystal as relaxed in r²SCAN", "program": "dft"}, "notes": ["The remaining notes are on the crystal's structure and ground state.", "A partly filled 5f shell has several states in r²SCAN, and a calculation can end in one that is up to 0.1 eV per atom above the lowest, with another gap and another ranking of the magnetic orders.", "The ground state's two gaps alone don't show whether spin–orbit coupling has inverted the bands.", "With moments on an open 5f shell, the gap in r²SCAN was typically one to two thirds of HSE06's in our tests, both without spin–orbit coupling, which may narrow them.", "With spin–orbit coupling a gap in r²SCAN is usually too narrow, unless the bands are inverted, so it needn't be nearer the real one than the gap without.", "r²SCAN can choose the wrong magnetic order, or give one to a crystal that really has none."], "caution": "The crystal's structure or ground state is in some doubt; see the notes after the results.", "structure": {"cell": {"a": 3.833, "c": 37.686}, "sites": [["Ce", "3a", 0, 0, 0], ["Ce", "6c", 0, 0, 0.2498], ["Pu", "3b", 0, 0, 0.5], ["O", "6c", 0, 0, 0.0627], ["O", "6c", 0, 0, 0.1865], ["O", "6c", 0, 0, 0.3124], ["O", "6c", 0, 0, 0.4379]], "relaxed_in": "r²SCAN", "starting_structure": "a guess, made by putting other elements into another crystal's structure, and relaxing or resizing it with learned potentials"}, "ground_state": {"method": "r²SCAN", "program": "dft", "energy_above_hull_meV_per_atom": 0, "magnetic_order": "antiferromagnetic", "kind_of_order_is_decided_in_this_method": false}, "notes_on_the_results": {"notes": ["The electrons settled in another state when the spectrum was calculated.", "The remaining notes are on the crystal's structure and ground state.", "The ground state's moments on plutonium are the spins alone, without the orbital moments that spin–orbit coupling brings. The real moments on plutonium, and their order, may be quite different, or they may vanish.", "The magnetic order is undecided, since the states that were compared may fill their orbitals differently.", "Against the structure on which the magnetic orders were first compared, the lowest one's relaxation strains the crystal by up to 1.6%."]}, "run_times": {"this_calculation": ["r²SCAN single point with independent-particle optics (24 atoms, 64 k-points, 1 k-point for the optics, 127 empty bands, spin-polarised): 3.4 min on 16 vCPUs (Intel Xeon)."]}}